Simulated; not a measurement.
{"material": "I4/mmm TaNi₂(001) on P-4m2 InGaSb₂(001) [zincblende (100)]", "family": "metals on semiconductors and insulators", "design": {"substrate": "InGaSb2", "film": "TaNi2", "fit": 1}, "method": "One abrupt interface between two stoichiometric slabs in vacuum, at 0 K, with the film strained to the substrate. Indices are on the axes of each space group's standard setting. Each crystal was relaxed beforehand in r²SCAN+rVV10 in VASP. The learned potential PET-MAD ranked its faces and endings, and with D3 chose the arrangement, and but for magnetic metals and some other magnets set the film's thinning and inner displacements and each slab's far face, which DFT holds as they are. r²SCAN+rVV10 in our DFT code (PAW, 480 eV, dipole correction) relaxed up to 6 Å on each side of the interface, and the same atoms of each slab alone, for up to three pairs of endings. The values are those of the pair with the highest work of separation less the cost of its two cuts, which is the potential's less what the bare slabs gain in DFT. Band edges are those of the unstrained bulk crystals in HSE06, plus any spin–orbit shift from r²SCAN in VASP, lined up by the atoms' potentials in each slab's middle, and followed to the interface along any field there.", "check_against_measurements": {"summary": "The barriers were compared with published measurements on 249 pairs, whatever face was measured and with a pair's two barriers related by its measured gap, and were 0.45 eV off for electrons and 0.53 for holes (root mean square), with the largest misses on wide gaps. Their differences between two substrates under one metal beat predicting none, though for electrons only narrowly without the gaps of over 5 eV, but those between two metals on one substrate didn't: they were 0.44 eV off against 0.38, though 70% of those measured at 0.2 eV or more had the right sign. The works were compared with those of 62 pairs, mostly from liquid drops on ceramics or glass and then raised by 28% (the median by which the solid metals' calculated surface energies exceed their liquids' measured surface tensions), and were 0.76 J/m² too high on average, most of all on nitrides, SiC and diamond, and their differences were worse than predicting none (1.04 against 0.54 J/m²). The dipole is unchecked. Where two metals' barriers were calculated to differ by 0.65 eV or more, the measured difference was typically a third of that, so a ranking of metals is the calculation's, and may not hold in real contacts. The 25 electron barriers that were calculated at 0.6 eV or less, with 1.5 eV or more for holes, were 0.5 eV too low on average. About a fifth of the library was added after this comparison: most of its magnets, ordered alloys and semimetals, every crystal of over 24 atoms, and those with Pr, Nd or a noble gas. Eleven electron barriers with those metals, seven of them Cr's, were then 0.77 eV off, or 0.43 without Cr on BN, which was 2.2 eV too low. Three more were stopped unfinished.", "properties": {"electron barrier": {"bar": "missed, with an error in a change of substrate of 0.63 eV, against a bar of 0.40 and 1.31 for predicting no change", "least_change_taken_as_resolved": "0.65 eV"}, "hole barrier": {"bar": "missed, with an error in a change of substrate of 0.80 eV, against a bar of 0.40 and 1.71 for predicting no change", "least_change_taken_as_resolved": "0.8 eV"}}, "failed": {"a barrier's change between two metals on one substrate": "an error of 0.44 eV, against a bar of 0.40 and 0.38 for predicting no change", "work of separation": "an error in a change of 1.04 J/m², against a bar of 0.45 and 0.54 for predicting no change"}}, "warnings": ["Under this face, InGaSb₂'s ordered cell has planes with unlike shares of In and Ga, where a random alloy's are alike. So its bare levels and the values belong to this ordering and ending, and needn't be the alloy's.", "InGaSb₂ is a small ordered cell, which stands for a crystal whose mixed atoms are usually disordered. Its gap and band edges may differ from a random one's by a few tenths of an eV.", "Nothing tests how far the two crystals would react in time, or whether this interface could be grown. Other faces, endings or oxygen contents can give very different values."], "caution": "Some of these results are doubtful; see the notes after them.", "substrate": {"formula": "InGaSb2", "space_group": "P-4m2", "lattice_lengths_A": [4.445, 4.445, 6.388], "face": "(001)", "cells_in_the_ending": 2, "outer_planes_before_relaxing": "Ga, Sb₂ at 1.5 Å", "on_the_relaxed_bare_face": "each element's outermost atom lies at a depth of 0.0 Å for Sb, 0.0 Å for Ga and 1.8 Å for In", "hse06_gap_eV": 0.11, "r2scan_rvv10_gap_without_spin_orbit_coupling_eV": 0.06, "spin_orbit_coupling_included": true, "bare_ionisation_energy_eV": 4.37, "bare_electron_affinity_eV": 4.26}, "film": {"formula": "TaNi2", "space_group": "I4/mmm", "lattice_lengths_A": [3.135, 3.135, 7.807], "face": "(001)", "cells_in_the_ending": 1, "outer_planes_before_relaxing": "Ni, Ta at 1.3 Å, Ni at 2.6 Å", "on_the_relaxed_bare_face": "each element's outermost atom lies at a depth of 0.0 Å for Ni and 1.2 Å for Ta", "note": "The lattice lengths are the unstrained crystal's, and the bare levels the strained film's.", "bare_work_function_eV": 5.23}, "fit": "4 cells of TaNi₂(001) on 2 of InGaSb₂(001), with [100] along [110], in 39.5 Å² and 68 atoms; the film is strained by +0.3% and +0.3% in the plane and +0.0% along its normal", "values": {"electron_barrier_eV": -0.07, "hole_barrier_eV": 0.19, "work_of_separation_J_per_m2": 2.73, "shortest_distance_across_A": 2.51, "interface_dipole_eV": 1.05}, "standard_errors": {"electron_barrier_eV": 0.2, "hole_barrier_eV": 0.2, "interface_dipole_eV": 0.2}, "definitions": {"electron_barrier_eV": "The substrate's conduction edge less the Fermi level.", "hole_barrier_eV": "The Fermi level less the substrate's valence edge.", "work_of_separation_J_per_m2": "The energy to part the interface into two relaxed slabs, with the film still strained.", "shortest_distance_across_A": "The shortest distance between an atom of the substrate and one of the film.", "interface_dipole_eV": "How far joining raises the film's levels against the substrate's, from where a common vacuum level puts them.", "standard_errors": "Rough allowances for tied endings, a field in a slab, charge in r²SCAN's bands or a semimetal's gap on the k-mesh. They aren't statistical, and leave out the method's own error."}, "search": ["the learned potential PET-MAD, with D3's dispersion, relaxed 32 placings of 2 pairs of endings, and has a work of separation of 2.71 J/m² for this one", "InGaSb₂(001) is made neutral by a partly filled outer plane, and ends, before relaxing and in 2 cells of its face, in Ga, Sb₂ at 1.5 Å", "TaNi₂ ends, before relaxing and in one cell of its face, in Ni, Ta at 1.3 Å, Ni at 2.6 Å", "InGaSb₂'s indices are on its ordered cell's axes, and its (001) is the (100) face of its parent zincblende"], "other_endings": ["in the same DFT with InGaSb₂ ending in In, Sb₂ at 1.7 Å, which ranks 0.25 J/m² behind: electron barrier −0.13 eV, hole barrier 0.24 eV, dipole +1.35 eV and work of separation 2.52 J/m², with a bare ionisation energy of 4.11 eV for InGaSb₂ and Ni–In nearest across (its joined cell's furthest atom, of In, moved 2.56 Å; less sure, for charge in r²SCAN's own bands, a negative barrier, a rearranged joined cell and a rearranged bare slab)"], "bonding": "shortest distance across 2.51 Å (Ni–Ga, the film's atom first); contacts within 1.17 times their covalent radii and 0.7 Å of both atoms' shortest: Ni–Ga 10.1 per nm² at 2.51–2.59 Å, Ni–Sb 20.2 per nm² at 2.67–2.76 Å, Ta–Ga 2.5 per nm² at 2.78 Å, Ta–Sb 5.1 per nm² at 2.92–2.93 Å, Ni–In 2.5 per nm² at 2.97 Å", "structure": {"cell_A": [[4.445, 4.445, 0.0], [-4.445, 4.445, 0.0], [0.0, 0.0, 48.0]], "symbols": "Ga Sb Sb In In Sb Sb Ga Ga Sb Sb In In Sb Sb Ga Ga Sb Sb In In Sb Sb Ga Ga Sb Sb In In Sb Sb Ga Ni Ta Ni Ni Ta Ni Ni Ta Ni Ni Ta Ni Ni Ta Ni Ni Ta Ni Ni Ta Ni Ni Ta Ni Ni Ta Ni Ni Ta Ni Ni Ta Ni Ni Ta Ni", "substrate_atoms": 32, "positions_from_the_learned_potential_A": [[2.22, 2.22, 6.67], [2.22, 4.73, 6.68], [-2.22, 4.17, 6.68], [0.0, 0.0, 8.46], [-0.0, 4.45, 8.47], [-0.0, 6.67, 10.2], [0.01, 2.23, 10.2], [2.22, 2.22, 11.67], [-2.22, 2.22, 11.67], [2.22, 4.44, 13.15], [-2.22, 4.44, 13.15], [0.0, 0.0, 14.86], [0.0, 4.44, 14.86], [0.0, 6.67, 16.57], [0.0, 2.22, 16.57], [2.22, 2.22, 18.05], [-2.22, 2.22, 18.05], [2.22, 4.44, 19.54], [-2.22, 4.44, 19.54], [0.0, 0.0, 21.25], [0.0, 4.44, 21.25], [0.0, 6.67, 22.96], [0.0, 2.22, 22.96], [2.22, 2.22, 24.44], [-2.22, 2.22, 24.44], [2.33, 4.44, 25.98], [-2.41, 4.44, 25.88], [4.43, 4.44, 28.02], [-0.06, 4.45, 27.42], [1.19, 6.5, 29.43], [1.22, 2.35, 29.43], [-1.36, 4.37, 29.7], [-1.25, 2.17, 41.33], [0.97, 6.61, 40.11], [-1.25, 2.17, 38.76], [0.98, 6.62, 37.5], [-1.24, 2.17, 36.19], [1.04, 2.17, 34.9], [-1.16, 2.13, 33.58], [1.03, 6.64, 32.33], [-1.05, 2.2, 30.96], [0.97, 4.39, 41.33], [-1.25, 4.39, 40.11], [0.98, 4.39, 38.76], [-1.24, 4.39, 37.5], [0.98, 4.39, 36.19], [3.14, 4.38, 34.88], [0.91, 4.41, 33.6], [-1.29, 4.39, 32.41], [0.77, 4.4, 31.05], [-3.47, 4.39, 41.33], [3.19, 4.39, 40.11], [-3.47, 4.39, 38.76], [3.2, 4.39, 37.5], [-3.47, 4.39, 36.19], [-1.31, 4.38, 34.9], [-3.58, 4.4, 33.56], [3.16, 4.39, 32.28], [-3.73, 4.42, 30.76], [-1.25, 6.61, 41.33], [0.97, 2.17, 40.11], [-1.25, 6.62, 38.76], [0.98, 2.17, 37.5], [-1.24, 6.62, 36.19], [1.05, 6.64, 34.89], [-1.16, 6.63, 33.59], [1.03, 2.16, 32.33], [-1.06, 6.55, 30.97]], "relaxed_positions_A": [[2.22, 2.22, 6.67], [2.22, 4.73, 6.68], [-2.22, 4.17, 6.68], [0.0, 0.0, 8.46], [0.0, 4.45, 8.47], [-0.0, 6.67, 10.2], [0.01, 2.23, 10.2], [2.22, 2.22, 11.67], [-2.22, 2.22, 11.67], [2.22, 4.44, 13.15], [-2.22, 4.44, 13.15], [0.0, 0.0, 14.86], [0.0, 4.44, 14.86], [0.0, 6.67, 16.57], [0.0, 2.22, 16.57], [2.22, 2.22, 18.05], [-2.22, 2.22, 18.05], [2.22, 4.44, 19.54], [-2.22, 4.44, 19.54], [0.0, 0.0, 21.25], [0.0, 4.44, 21.25], [0.0, 6.67, 22.96], [0.0, 2.22, 22.96], [2.22, 2.22, 24.44], [-2.22, 2.22, 24.44], [2.32, 4.44, 26.01], [-2.46, 4.44, 25.85], [4.46, 4.42, 28.03], [-0.12, 4.43, 27.35], [1.19, 6.51, 29.47], [1.2, 2.32, 29.47], [-1.25, 4.39, 29.7], [-1.23, 2.17, 41.38], [1.0, 6.62, 40.16], [-1.22, 2.18, 38.82], [1.0, 6.62, 37.55], [-1.22, 2.18, 36.25], [1.04, 2.17, 34.93], [-1.16, 2.14, 33.64], [1.04, 6.62, 32.39], [-1.07, 2.26, 31.03], [1.0, 4.4, 41.38], [-1.23, 4.4, 40.16], [1.0, 4.4, 38.82], [-1.22, 4.4, 37.55], [1.0, 4.4, 36.25], [3.19, 4.4, 34.92], [0.98, 4.4, 33.65], [-1.26, 4.4, 32.47], [0.84, 4.4, 31.1], [-3.45, 4.4, 41.38], [3.22, 4.4, 40.16], [-3.44, 4.4, 38.82], [3.22, 4.4, 37.55], [-3.44, 4.4, 36.25], [-1.26, 4.4, 34.95], [-3.53, 4.4, 33.62], [3.21, 4.4, 32.32], [-3.56, 4.42, 30.87], [-1.23, 6.62, 41.38], [1.0, 2.17, 40.16], [-1.22, 6.62, 38.82], [1.0, 2.18, 37.55], [-1.22, 6.62, 36.25], [1.04, 6.63, 34.93], [-1.16, 6.66, 33.64], [1.04, 2.18, 32.39], [-1.08, 6.52, 31.04]], "largest_force_eV_per_A": 0.033}, "notes_on_the_results": {"known_limit": "Against measurements of liquid metals on crystals with a gap, this method's works of separation did worse than predicting no change. They are those of ideal, clean faces, and can be many times the measured ones, above all on diamond, SiC and nitrides. ", "warnings": ["InGaSb₂'s bare levels, and so the dipole, are those of its partly filled plane, and may be far from a real surface's. So may the line-up, where the crystals hardly bond.", "r²SCAN inverts InGaSb₂'s bands, at least with spin–orbit coupling, so its shifts are those of its p and s levels at Γ, which were told apart once beforehand. Its edges are less sure for that.", "The Fermi level has reached r²SCAN's own conduction band, whose carriers hold it back, so the barriers are less sure. The edges are read just behind the relaxed atoms.", "A negative barrier's size isn't reliable, since the edges were corrected after the charge had settled, and the k-mesh misses the band's extremum. It means that there is little or no barrier, and that the other is about the gap.", "The joined cell has rearranged, moving an atom of Ga in InGaSb₂ by 2.6 Å, and another search could end elsewhere.", "Alone, the slab of InGaSb₂ has rearranged, moving an atom of Ga by 1.4 Å. Its bare levels are that slab's, and the work is measured against it."]}, "run_times": ["structure search with the learned potential PET-MAD and D3 (68 atoms): 164 s on 16 vCPUs (AMD EPYC).", "r²SCAN+rVV10 potentials and edges of a bulk crystal in our DFT code (4 atoms): 4 s on 16 vCPUs (AMD EPYC).", "HSE06 band edges of a bulk crystal in our DFT code (4 atoms): 6 s on 16 vCPUs (AMD EPYC).", "r²SCAN+rVV10 relaxation of a slab in our DFT code, 5 runs (32 to 68 atoms): 55 to 393 s each on 16 vCPUs (AMD EPYC, Intel Xeon).", "r²SCAN+rVV10 single point of a slab in our DFT code, 5 runs (32 to 68 atoms): 41 to 218 s each on 16 vCPUs (AMD EPYC, Intel Xeon)."]}